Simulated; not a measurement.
{"material": "Cmcm CaAg(010) on P-3m1 Nd₂O₂Se(0001)", "family": "metals on semiconductors and insulators", "design": {"substrate": "Nd2O2Se", "film": "CaAg", "fit": 1}, "method": "One abrupt interface between two stoichiometric slabs in vacuum, at 0 K, with the film strained to the substrate. Indices are on the axes of each space group's standard setting. Each crystal was relaxed beforehand in r²SCAN+rVV10 in VASP. The learned potential PET-MAD ranked its faces and endings, and with D3 chose the arrangement, and but for magnetic metals and some other magnets set the film's thinning and inner displacements and each slab's far face, which DFT holds as they are. r²SCAN+rVV10 in our DFT code (PAW, 480 eV, dipole correction) relaxed up to 6 Å on each side of the interface, and the same atoms of each slab alone, for up to three pairs of endings. The values are those of the pair with the highest work of separation less the cost of its two cuts, which is the potential's less what the bare slabs gain in DFT. Band edges are those of the unstrained bulk crystals in HSE06, plus any spin–orbit shift from r²SCAN in VASP, lined up by the atoms' potentials in each slab's middle, and followed to the interface along any field there.", "check_against_measurements": {"summary": "The barriers were compared with published measurements on 249 pairs, whatever face was measured and with a pair's two barriers related by its measured gap, and were 0.45 eV off for electrons and 0.53 for holes (root mean square), with the largest misses on wide gaps. Their differences between two substrates under one metal beat predicting none, though for electrons only narrowly without the gaps of over 5 eV, but those between two metals on one substrate didn't: they were 0.44 eV off against 0.38, though 70% of those measured at 0.2 eV or more had the right sign. The works were compared with those of 62 pairs, mostly from liquid drops on ceramics or glass and then raised by 28% (the median by which the solid metals' calculated surface energies exceed their liquids' measured surface tensions), and were 0.76 J/m² too high on average, most of all on nitrides, SiC and diamond, and their differences were worse than predicting none (1.04 against 0.54 J/m²). The dipole is unchecked. Where two metals' barriers were calculated to differ by 0.65 eV or more, the measured difference was typically a third of that, so a ranking of metals is the calculation's, and may not hold in real contacts. The 25 electron barriers that were calculated at 0.6 eV or less, with 1.5 eV or more for holes, were 0.5 eV too low on average. About a fifth of the library was added after this comparison: most of its magnets, ordered alloys and semimetals, every crystal of over 24 atoms, and those with Pr, Nd or a noble gas. Eleven electron barriers with those metals, seven of them Cr's, were then 0.77 eV off, or 0.43 without Cr on BN, which was 2.2 eV too low. Three more were stopped unfinished.", "properties": {"electron barrier": {"bar": "missed, with an error in a change of substrate of 0.63 eV, against a bar of 0.40 and 1.31 for predicting no change", "least_change_taken_as_resolved": "0.65 eV"}, "hole barrier": {"bar": "missed, with an error in a change of substrate of 0.80 eV, against a bar of 0.40 and 1.71 for predicting no change", "least_change_taken_as_resolved": "0.8 eV"}}, "failed": {"a barrier's change between two metals on one substrate": "an error of 0.44 eV, against a bar of 0.40 and 0.38 for predicting no change", "work of separation": "an error in a change of 1.04 J/m², against a bar of 0.45 and 0.54 for predicting no change"}}, "known_limit": "Against measurements of liquid metals on crystals with a gap, this method's works of separation did worse than predicting no change. They are those of ideal, clean faces, and can be many times the measured ones, above all on diamond, SiC and nitrides.", "warnings": ["The 4f electrons of Nd are held in the core, as for a trivalent atom, by pslibrary's PAW files with an added f projector that was set by agreement with VASP.", "In real Nd₂O₂Se, 4f levels can lie inside this gap, which may then be narrower, and neither code has them.", "Nothing tests how far the two crystals would react in time, or whether this interface could be grown. Other faces, endings or oxygen contents can give very different values."], "caution": "Some of these results are doubtful; see the notes after them.", "substrate": {"formula": "Nd2O2Se", "space_group": "P-3m1", "lattice_lengths_A": [3.991, 3.991, 7.023], "face": "(0001)", "cells_in_the_ending": 1, "outer_planes_before_relaxing": "O, Nd at 0.6 Å, Se at 2.6 Å", "on_the_relaxed_bare_face": "each element's outermost atom lies at a depth of 0.0 Å for O, 0.6 Å for Nd and 2.6 Å for Se", "hse06_gap_eV": 2.98, "r2scan_rvv10_gap_without_spin_orbit_coupling_eV": 2.46, "spin_orbit_coupling_included": true, "bare_ionisation_energy_eV": 4.85, "bare_electron_affinity_eV": 1.87}, "film": {"formula": "CaAg", "space_group": "Cmcm", "lattice_lengths_A": [3.979, 11.276, 4.695], "face": "(010)", "cells_in_the_ending": 1, "outer_planes_before_relaxing": "Ca, Ag at 0.8 Å, Ag at 2.4 Å", "on_the_relaxed_bare_face": "each element's outermost atom lies at a depth of 0.0 Å for Ca and 0.8 Å for Ag", "note": "The lattice lengths are the unstrained crystal's, and the bare levels the strained film's.", "bare_work_function_eV": 2.79}, "fit": "3 cells of CaAg(010) on 4 of Nd₂O₂Se(0001), with [100] along [11-20], in 55.2 Å² and 96 atoms; the film is strained by +0.3% and −1.9% in the plane and +0.9% along its normal", "values": {"electron_barrier_eV": 0.3, "hole_barrier_eV": 2.68, "work_of_separation_J_per_m2": 0.77, "shortest_distance_across_A": 2.34, "interface_dipole_eV": 0.62}, "standard_errors": {"electron_barrier_eV": 0.2, "hole_barrier_eV": 0.2, "interface_dipole_eV": 0.2}, "definitions": {"electron_barrier_eV": "The substrate's conduction edge less the Fermi level.", "hole_barrier_eV": "The Fermi level less the substrate's valence edge.", "work_of_separation_J_per_m2": "The energy to part the interface into two relaxed slabs, with the film still strained.", "shortest_distance_across_A": "The shortest distance between an atom of the substrate and one of the film.", "interface_dipole_eV": "How far joining raises the film's levels against the substrate's, from where a common vacuum level puts them.", "standard_errors": "Rough allowances for tied endings, a field in a slab, charge in r²SCAN's bands or a semimetal's gap on the k-mesh. They aren't statistical, and leave out the method's own error."}, "search": ["the learned potential PET-MAD, with D3's dispersion, relaxed 32 placings, and has a work of separation of 0.86 J/m² for this one", "Nd₂O₂Se ends, before relaxing and in one cell of its face, in O, Nd at 0.6 Å, Se at 2.6 Å", "CaAg ends, before relaxing and in one cell of its face, in Ca, Ag at 0.8 Å, Ag at 2.4 Å", "the potential has no spin, and was given La in place of Nd"], "other_endings": [], "bonding": "shortest distance across 2.34 Å (Ca–O, the film's atom first); contacts within 1.17 times their covalent radii and 0.7 Å of both atoms' shortest: Ca–O 5.4 per nm² at 2.34–2.37 Å, Ag–Nd 3.6 per nm² at 3.69–3.86 Å", "structure": {"cell_A": [[3.991, 0.0, 0.0], [0.0, 13.824, 0.0], [0.0, 0.0, 50.4]], "symbols": "O Nd Se Nd O O Nd Se Nd O O Nd Se Nd O O Nd Se Nd O O Nd Se Nd O O Nd Se Nd O O Nd Se Nd O O Nd Se Nd O O Nd Se Nd O O Nd Se Nd O O Nd Se Nd O O Nd Se Nd O Ca Ag Ag Ca Ca Ag Ag Ca Ca Ag Ag Ca Ca Ag Ag Ca Ca Ag Ag Ca Ca Ag Ag Ca Ca Ag Ag Ca Ca Ag Ag Ca Ca Ag Ag Ca", "substrate_atoms": 60, "positions_from_the_learned_potential_A": [[3.99, 2.3, 6.98], [1.99, 1.15, 7.56], [3.99, 0.0, 9.66], [0.0, 2.3, 11.77], [2.0, 1.15, 12.37], [0.0, 2.3, 14.14], [2.0, 1.15, 14.74], [0.0, 0.0, 16.77], [0.0, 2.3, 18.79], [2.0, 1.15, 19.4], [0.0, 2.3, 21.16], [1.99, 1.15, 21.77], [3.93, 13.78, 23.97], [0.09, 2.37, 25.81], [2.11, 1.35, 26.69], [1.99, 5.76, 6.98], [3.99, 4.61, 7.56], [1.99, 3.46, 9.66], [2.0, 5.76, 11.77], [0.0, 4.61, 12.37], [2.0, 5.76, 14.14], [0.0, 4.61, 14.74], [2.0, 3.46, 16.77], [2.0, 5.76, 18.79], [0.0, 4.61, 19.4], [2.0, 5.76, 21.16], [0.0, 4.62, 21.77], [2.03, 3.43, 23.79], [1.97, 5.67, 25.8], [3.95, 4.58, 26.38], [3.99, 9.21, 6.98], [1.99, 8.06, 7.56], [3.99, 6.92, 9.66], [0.0, 9.22, 11.77], [2.0, 8.06, 12.37], [0.0, 9.22, 14.14], [2.0, 8.06, 14.74], [0.0, 6.91, 16.77], [0.0, 9.22, 18.79], [2.0, 8.06, 19.4], [0.0, 9.22, 21.16], [2.0, 8.07, 21.8], [0.0, 6.98, 23.9], [0.07, 9.17, 26.12], [2.19, 7.84, 26.78], [1.99, 12.67, 6.98], [3.99, 11.52, 7.56], [1.99, 10.37, 9.66], [2.0, 12.67, 11.77], [0.0, 11.52, 12.37], [2.0, 12.67, 14.14], [0.0, 11.52, 14.74], [2.0, 10.37, 16.77], [2.0, 12.67, 18.79], [0.0, 11.52, 19.4], [2.0, 12.67, 21.16], [3.99, 11.51, 21.81], [1.99, 10.37, 24.08], [1.84, 12.76, 26.07], [3.73, 11.52, 26.8], [2.76, 13.69, 43.42], [0.76, 11.38, 42.63], [0.76, 13.68, 40.99], [2.75, 11.38, 40.22], [0.76, 13.68, 37.81], [2.76, 11.38, 37.02], [2.76, 13.68, 35.35], [0.76, 11.38, 34.57], [2.77, 13.72, 32.19], [0.87, 11.38, 31.5], [0.81, 13.59, 29.78], [3.02, 11.36, 29.01], [2.76, 9.08, 43.42], [0.76, 6.77, 42.63], [0.76, 9.08, 40.99], [2.75, 6.77, 40.22], [0.76, 9.08, 37.81], [2.76, 6.77, 37.02], [2.76, 9.08, 35.35], [0.76, 6.77, 34.57], [2.8, 9.05, 32.22], [0.73, 6.75, 31.34], [0.78, 9.15, 29.81], [2.67, 7.07, 28.92], [2.76, 4.47, 43.42], [0.76, 2.17, 42.63], [0.76, 4.47, 40.99], [2.75, 2.16, 40.22], [0.76, 4.47, 37.81], [2.76, 2.16, 37.02], [2.76, 4.47, 35.35], [0.76, 2.16, 34.57], [2.7, 4.46, 32.04], [0.67, 2.18, 31.31], [0.71, 4.48, 29.53], [2.54, 1.93, 28.88]], "relaxed_positions_A": [[3.99, 2.3, 6.98], [1.99, 1.15, 7.56], [3.99, 0.0, 9.66], [0.0, 2.3, 11.77], [2.0, 1.15, 12.37], [0.0, 2.3, 14.14], [2.0, 1.15, 14.74], [0.0, 0.0, 16.77], [0.0, 2.3, 18.79], [2.0, 1.15, 19.4], [0.0, 2.3, 21.16], [1.99, 1.14, 21.75], [3.94, 13.79, 23.86], [0.1, 2.37, 25.69], [2.11, 1.37, 26.51], [1.99, 5.76, 6.98], [3.99, 4.61, 7.56], [1.99, 3.46, 9.66], [2.0, 5.76, 11.77], [0.0, 4.61, 12.37], [2.0, 5.76, 14.14], [0.0, 4.61, 14.74], [2.0, 3.46, 16.77], [2.0, 5.76, 18.79], [0.0, 4.61, 19.4], [2.0, 5.76, 21.16], [0.01, 4.62, 21.74], [2.03, 3.43, 23.68], [1.98, 5.67, 25.68], [3.96, 4.59, 26.18], [3.99, 9.21, 6.98], [1.99, 8.06, 7.56], [3.99, 6.92, 9.66], [0.0, 9.22, 11.77], [2.0, 8.06, 12.37], [0.0, 9.22, 14.14], [2.0, 8.06, 14.74], [0.0, 6.91, 16.77], [0.0, 9.22, 18.79], [2.0, 8.06, 19.4], [0.0, 9.22, 21.16], [2.0, 8.07, 21.78], [0.01, 6.96, 23.78], [0.09, 9.17, 26.03], [2.2, 7.84, 26.58], [1.99, 12.67, 6.98], [3.99, 11.52, 7.56], [1.99, 10.37, 9.66], [2.0, 12.67, 11.77], [0.0, 11.52, 12.37], [2.0, 12.67, 14.14], [0.0, 11.52, 14.74], [2.0, 10.37, 16.77], [2.0, 12.67, 18.79], [0.0, 11.52, 19.4], [2.0, 12.67, 21.16], [3.99, 11.51, 21.8], [1.99, 10.37, 23.94], [1.82, 12.77, 26.0], [3.73, 11.51, 26.62], [2.75, 13.7, 43.27], [0.75, 11.4, 42.49], [0.75, 13.7, 40.85], [2.74, 11.4, 40.08], [0.75, 13.7, 37.66], [2.74, 11.4, 36.88], [2.74, 13.7, 35.21], [0.75, 11.4, 34.43], [2.77, 13.74, 32.04], [0.89, 11.39, 31.33], [0.8, 13.6, 29.63], [3.05, 11.37, 28.88], [2.75, 9.09, 43.27], [0.75, 6.79, 42.49], [0.75, 9.09, 40.85], [2.74, 6.79, 40.08], [0.75, 9.09, 37.66], [2.74, 6.79, 36.88], [2.74, 9.09, 35.21], [0.75, 6.79, 34.43], [2.81, 9.06, 32.07], [0.7, 6.77, 31.16], [0.79, 9.16, 29.66], [2.65, 7.11, 28.79], [2.75, 4.49, 43.27], [0.75, 2.18, 42.49], [0.75, 4.48, 40.85], [2.74, 2.18, 40.08], [0.75, 4.48, 37.66], [2.74, 2.18, 36.88], [2.74, 4.48, 35.21], [0.75, 2.18, 34.43], [2.66, 4.48, 31.88], [0.64, 2.2, 31.13], [0.67, 4.5, 29.4], [2.51, 1.93, 28.74]], "largest_force_eV_per_A": 0.025}, "notes_on_the_results": {"warnings": ["The Fermi level has reached r²SCAN's own conduction band, whose carriers hold it back, so the barriers are less sure. The edges are read just behind the relaxed atoms."]}, "run_times": ["structure search with the learned potential PET-MAD and D3 (96 atoms): 120 s on 16 vCPUs (AMD EPYC).", "r²SCAN+rVV10 potentials and edges of a bulk crystal in our DFT code (5 atoms): 5 s on 16 vCPUs (AMD EPYC).", "HSE06 band edges of a bulk crystal in our DFT code (5 atoms): 28 s on 16 vCPUs (AMD EPYC).", "r²SCAN+rVV10 relaxation of a slab in our DFT code, 2 runs (60 to 96 atoms): 243 to 428 s each on 16 vCPUs (Intel Xeon).", "r²SCAN+rVV10 single point of a slab in our DFT code, 2 runs (60 to 96 atoms): 121 to 268 s each on 16 vCPUs (Intel Xeon).", "r²SCAN+rVV10 relaxation of a slab in our DFT code (36 atoms): 301 s on 16 vCPUs (Intel Xeon).", "r²SCAN+rVV10 single point of a slab in our DFT code (36 atoms): 117 s on 16 vCPUs (Intel Xeon)."]}